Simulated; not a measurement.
{"property": "how strain changes a point defect's energies", "host": "wurtzite GaN", "formula": "GaN", "defect": "Sn on a site of Ga", "symbol": "Sn_Ga", "method": "Plane-wave PAW DFT, in a supercell of 156 sites with one k-point away from Γ, Gaussian smearing of 0.01 eV and no symmetry, at 0 K and without vibrations, dispersion or spin–orbit coupling. Each charge starts from its own lowest site, structure and spin, which a search of many sites, rebonded shapes and random moves had found in r²SCAN and HSE06, without strain and with an older build. HSE06 relaxed the atoms to 0.005 eV/Å without strain, and to 0.01 at each strain of the series. DD-r²SCAN and r²SCAN each moved the atoms again, without strain. Each method has its own lattice and elastic constants, and its cutoff's middle is 510 eV in HSE06, 570 eV in DD-r²SCAN and 570 eV in r²SCAN. DD-r²SCAN is a dielectric-dependent global hybrid on r²SCAN, whose 18.4% of exact exchange is the inverse of r²SCAN's optical permittivity. G₀W₀ gives only the slope of the host's gap, on r²SCAN's orbitals and lattice and among 6×6×2 k-points, and warned that its gap or screening isn't converged. Each relaxed cell was searched for lower electronic states. A strained one starts from the unstrained structure and magnetic order, so another form may come lower under strain. Dipoles come from the stress less the perfect supercell's, averaged over the defect's own symmetry. Charged formation energies have Kumagai and Oba's correction, with r²SCAN's static permittivity and its slope in the strain. Their dipoles take the band edge's own slope, in place of the program's estimated offset.", "known_error": "Against measurements, and as a share of their mean size, HSE06 missed the volumes of 12 dopants in Si, Ge, GaAs and diamond by 20% on average, the pressure shifts of 16 levels in Si, Ge, GaAs and InP by 19%, and the traceless dipoles of 6 defects in Si and diamond by 26%, with every clear sign right. Most of those levels' shifts are largely the band's own. No other host was checked, and so no oxide or nitride.", "definitions": "Strain and stress are positive in tension. The conventional cell's a lies along x and its b in the plane of x and y, and tensors are listed as xx, yy, zz, yz, xz and xy. The elastic dipole is minus the formation energy's slope in the strain, with the atoms' chemical potentials fixed. The relaxation volume is that energy's slope in the pressure, where 1 Å³ is 6.24 meV/GPa. It's the crystal's change of volume at a fixed number of sites. An atom's listed neighbours are only its nearest, and may leave out bonds that are over about a tenth longer. A charged defect's values depend on where its electrons go, and have the Fermi level tied to the valence band's top unless they name the conduction band. Where a strain splits either edge, dipoles and slopes take its mean, while the series takes the highest valence state and the lowest conduction one. Under biaxial strain the crystal is a film on the named plane with a free face, and under uniaxial stress a bar along the named direction with free sides, both by linear elasticity. The values hold only for the printed form and its copies under the host's symmetry. Any form on an unlike site or along an unlike bond (basal instead of along c, or the reverse) wasn't strained, though it can lie close in energy and have slopes of the other sign.", "notes": [], "host_crystal": {"space_group": "P6_3mc", "a_b_c_Å": {"HSE06": [3.185, 3.185, 5.178], "DD-r²SCAN": [3.171, 3.171, 5.157], "r²SCAN": [3.184, 3.184, 5.184]}, "volume_per_atom_Å3": {"HSE06": 11.37, "DD-r²SCAN": 11.23, "r²SCAN": 11.38}, "bulk_modulus_GPa": {"HSE06": 199, "DD-r²SCAN": 209, "r²SCAN": 196}, "elastic_constants_in_HSE06_GPa": {"C11": 368, "C12": 134, "C13": 96, "C33": 402, "C44": 101, "C66": 117}, "band_gap_eV": {"HSE06": 3.22, "DD-r²SCAN": 3.81, "r²SCAN": 2.37}, "gap_under_pressure_meV_per_GPa": {"HSE06": 38.6, "DD-r²SCAN": 37.6, "r²SCAN": 35.7, "G₀W₀": 46.2}, "dipole_to_add_per_unit_charge_for_the_conduction_band_in_HSE06_eV": [5.9, 5.9, 11.2, 0.0, 0.0, 0.0]}, "states": [{"charge": 1, "net_spin_μB": 0, "structure_in_HSE06": {"point_group_within_0.1_Å": "3m", "in_words": "One Sn has 4 N at 2.03 to 2.04 Å, and lies on a site of Ga, which in the perfect crystal has 4 neighbours at a mean 1.95 Å.", "nearest_atoms_Å": ["Sn 0.00 0.00 0.00", "N 1.67 -0.96 -0.65", "N 0.00 1.93 -0.65", "N -1.67 -0.96 -0.65", "N 0.00 0.00 2.04"]}, "Bader_charges_and_volumes_in_HSE06": "Sn +2.08 e and 12.8 Å³; the perfect host's Ga +1.69 e and 9.1 Å³; the perfect host's N -1.69 e and 13.7 Å³", "elastic_dipole_eV": {"HSE06": [9.3, 9.3, 6.0, 0.0, 0.0, 0.0], "DD-r²SCAN": [9.8, 9.8, 6.4, 0.0, 0.0, 0.0], "r²SCAN": [9.9, 9.9, 6.4, 0.0, 0.0, 0.0]}, "relaxation_volume_Å3": {"HSE06": 6.6, "DD-r²SCAN": 6.7, "r²SCAN": 7.2}, "relaxation_volume_with_the_Fermi_level_at_the_conduction_band_Å3": {"HSE06": 12.8, "DD-r²SCAN": 12.7, "r²SCAN": 12.9}, "slopes_of_the_formation_energy": {"meV_per_%_of_biaxial_strain": {"(0 0 1)": {"HSE06": -157, "DD-r²SCAN": -166, "r²SCAN": -169}}, "meV_per_%_of_strain_under_uniaxial_stress": {"[1 0 0]": {"HSE06": -53, "DD-r²SCAN": -56, "r²SCAN": -57}}}}], "agreement_of_the_methods": "Each of the defect's volumes and slopes has 3 methods. Of the 4 that aren't close to zero, they agree on every sign, and their range is a median 6% of the largest size.", "series_in_HSE06": {"hydrostatic_pressure": {"volume_change_%": [-1.5, 0.0, 1.5], "pressure_GPa": [3.09, 0.0, -2.88], "band_gap_eV": [3.341, 3.225, 3.11], "charge_+1": {"change_in_formation_energy_meV": [125, 0, -120], "the_same_at_the_conduction_band_meV": [241, 0, -235], "mean_distance_from_Sn_to_its_4_nearest_N_Å": [2.029, 2.037, 2.045]}}, "biaxial_strain_on_(0 0 1)": {"strain_%": [-2.0, -1.0, 0.0, 1.0, 2.0], "stress_GPa": [-9.77, -4.71, 0.0, 4.37, 8.4], "volume_change_per_unit_strain": 1.52, "band_gap_eV": [3.321, 3.282, 3.225, 3.094, 2.944], "rise_of_the_valence_top_beyond_its_mean_slope_meV": [15, 4, 0, 62, 137], "charge_+1": {"change_in_formation_energy_meV": [335, 163, 0, -94, -171], "the_same_at_the_conduction_band_meV": [431, 220, 0, -225, -452], "mean_distance_from_Sn_to_its_4_nearest_N_Å": [2.021, 2.029, 2.037, 2.045, 2.054]}}, "uniaxial_stress_along_[1 0 0]": {"strain_%": [-1.0, 0.0, 1.0], "stress_GPa": [-3.15, 0.0, 3.02], "volume_change_per_unit_strain": 0.52, "band_gap_eV": [3.206, 3.225, 3.166], "rise_of_the_valence_top_beyond_its_mean_slope_meV": [39, 0, 36], "charge_+1": {"change_in_formation_energy_meV": [92, 0, -18], "the_same_at_the_conduction_band_meV": [73, 0, -77], "mean_distance_from_Sn_to_its_4_nearest_N_Å": [2.034, 2.037, 2.04]}}}, "run_times": ["HSE06 relaxation and search for lower states of the perfect supercell, in the DFT code (156 atoms): 30 s on one H200.", "HSE06 relaxation and search for lower states, in the DFT code (156 atoms): 34 s on one H200.", "HSE06 relaxations and searches for lower states under strain of the perfect supercell, in the DFT code, 3 runs (156 atoms): 46 to 88 s each on one H200.", "HSE06 relaxations and searches for lower states under strain, in the DFT code (156 atoms): 200 s on one H200.", "DD-r²SCAN relaxation and search for lower states of the perfect supercell, in the DFT code (156 atoms): 40 s on one H200.", "DD-r²SCAN relaxation and search for lower states, in the DFT code (156 atoms): 38 s on one H200.", "r²SCAN relaxation and search for lower states of the perfect supercell, in the DFT code (156 atoms): 181 s on 8 vCPUs (AMD EPYC).", "r²SCAN relaxation and search for lower states, in the DFT code (156 atoms): 206 s on 8 vCPUs (AMD EPYC)."]}